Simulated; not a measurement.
{"formula": "BaRh6Ge3Si", "space_group": "P-6m2", "property": "orbital make-up of the electronic states", "method": {"name": "r²SCAN, with Löwdin's projections of the states", "program": "our DFT code", "known_error": "In our tests on 61 crystals, our DFT code and VASP agreed within 0.05 eV on a centre and 1 point on a share nine times in ten, but another choice of orbitals often changes a share by 10 to 60% of itself, and typically moves a centre by 0.1 eV, or by 0.3 for an early metal's d and 0.7 for a metal's p."}, "notes": ["Our DFT code projects the states on free atoms' orbitals, made orthogonal by Löwdin's method, and our own script averages over energy, so counts and shares are approximate.", "A shell's centre is the mean energy of the middle 80% of its filled states, over all its element's atoms, and its marks are the means around their 10% and 90% points. Its count includes its share of the bonds, so a formally empty shell has one too.", "Energies are from the Fermi level, and states are counted down to −12 eV, or −17 for Ba 5p, Ge 4s, Ge 4p and Si 3p. A shell may have gaps between its marks, so its centre is a mean and needn't be a level. Weight in a distant band can pull a mark far out, and the centre too.", "Densities of states are of both spins, and are converged to about 5%, except beside narrow peaks and in dips. Those at the Fermi level are averaged over about 0.1 eV, so beside a steep edge they take in its tail.", "The rest of the states lies in shells that aren't named, such as most elements' outer s, or in no orbital, as between the atoms. Most metals' empty p shells aren't projected on, so their neighbours' counts and shares take in part of that weight.", "The empty d shell of Ba is projected on for the shares, and not for the counts.", "The d shell of Ba is wide enough to take in part of the neighbours' states, so its weight at the Fermi level can be too high.", "These states are calculated without spin–orbit coupling, which would split Ba 5p."], "structure": {"cell": {"a": 7.218, "c": 3.857}, "sites": [["Ba", "1a", 0, 0, 0], ["Rh", "3j", 0.5305, 0.4695, 0], ["Rh", "3k", 0.2065, 0.7935, 0.5], ["Ge", "3k", 0.7971, 0.2029, 0.5], ["Si", "1c", "1/3", "2/3", 0]], "relaxed_in": "r²SCAN", "starting_structure": "a guess, made by putting other elements into another crystal's structure, and relaxing or resizing it with learned potentials"}, "values": {"filled_shells": {"Ba 5p": {"electrons_per_atom": 5.9, "centre_eV": -12.85, "lower_mark_eV": -13.4, "upper_mark_eV": -9.7}, "Rh 4d": {"electrons_per_atom": 8.4, "centre_eV": -2.53, "lower_mark_eV": -4.9, "upper_mark_eV": -0.9}, "Ge 4s": {"electrons_per_atom": 1.4, "centre_eV": -9.0, "lower_mark_eV": -11.5, "upper_mark_eV": -4.0}, "Ge 4p": {"electrons_per_atom": 2.7, "centre_eV": -3.72, "lower_mark_eV": -7.6, "upper_mark_eV": -1.1}, "Si 3p": {"electrons_per_atom": 2.6, "centre_eV": -4.52, "lower_mark_eV": -5.8, "upper_mark_eV": -1.8}}, "states_at_the_fermi_level_per_eV_per_atom": 0.39, "mean_states_per_eV_per_atom_in_ranges_from_the_fermi_level": {"−1.5 to 0 eV": 1.03, "−0.3 to 0 eV": 0.42, "0 to 0.3 eV": 0.33, "0 to 1.5 eV": 0.35}, "shares_at_the_fermi_level_percent": {"Rh 4d": 72, "Ge 4p": 11, "Ba 5d": 6, "Ge 4s": 3, "Si 3p": 3, "the rest": 6}, "states_at_the_fermi_level_per_eV_per_atom_of_its_element": {"Ba 5d": 0.25, "Rh 4d": 0.51, "Ge 4s": 0.042, "Ge 4p": 0.15, "Si 3p": 0.11}}, "ground_state": {"method": "r²SCAN", "program": "our DFT code", "energy_above_hull_meV_per_atom": 0, "magnetic_order": "none"}, "notes_on_the_results": {"notes": ["Within 1.5 eV of the Fermi level the density of states, per eV and atom and averaged over about 0.1 eV, is highest (1.99) at −1.30 eV. It stays above half of that from −2.28 to −0.83 eV, which reaches beyond those 1.5 eV. Within 1.5 eV of the Fermi level it is lowest (0.25) at +0.45 eV."]}, "run_times": {"this_property": ["Our DFT code, r²SCAN single point with density of states, 2 runs (11 atoms, 324 k-points, 2,057-point k-mesh for the density of states): 29 to 31 s each on 16 vCPUs (AMD EPYC).", "Of these, the runs added for the analysis of the shells (methods run: r²SCAN) used 7.7 vCPU-minutes.", "Of these, the runs added for the analysis of the Fermi level (methods run: r²SCAN) used 8.3 vCPU-minutes.", "A calculation may also rest on runs that weren't added for it."]}}